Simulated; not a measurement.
{"property": "how strain changes a point defect's energies", "host": "crystalline InGaZnO4 with Ga and Zn ordered", "formula": "InGaZnO4", "defect": "Si on a site of Ga paired with a vacancy of O", "symbol": "Si_Ga–v_O", "method": "Plane-wave PAW DFT, in a supercell of 168 sites with one k-point away from Γ, Gaussian smearing of 0.01 eV and no symmetry, at 0 K and without vibrations, dispersion or spin–orbit coupling. Each charge starts from its own lowest site, structure and spin, which a search of many sites, rebonded shapes and random moves had found in r²SCAN and HSE06, without strain and with an older build. HSE06 relaxed the atoms to 0.005 eV/Å without strain, and to 0.01 at each strain of the series. DD-r²SCAN and r²SCAN each moved the atoms again, without strain. Each method has its own lattice and elastic constants, and its cutoff's middle is 510 eV in HSE06, 570 eV in DD-r²SCAN and 570 eV in r²SCAN. DD-r²SCAN is a dielectric-dependent global hybrid on r²SCAN, whose 24.7% of exact exchange is the inverse of r²SCAN's optical permittivity. Each relaxed cell was searched for lower electronic states. A strained one starts from the unstrained structure and magnetic order, so another form may come lower under strain. Dipoles come from the stress less the perfect supercell's, averaged over the defect's own symmetry. Charged formation energies have Kumagai and Oba's correction, with r²SCAN's static permittivity and its slope in the strain. Their dipoles take the band edge's own slope, in place of the program's estimated offset.", "known_error": "Against measurements, and as a share of their mean size, HSE06 missed the volumes of 12 dopants in Si, Ge, GaAs and diamond by 20% on average, the pressure shifts of 16 levels in Si, Ge, GaAs and InP by 19%, and the traceless dipoles of 6 defects in Si and diamond by 26%, with every clear sign right. Most of those levels' shifts are largely the band's own. No other host was checked, and so no oxide or nitride.", "definitions": "Strain and stress are positive in tension. The conventional cell's a lies along x and its b in the plane of x and y, and tensors are listed as xx, yy, zz, yz, xz and xy. The elastic dipole is minus the formation energy's slope in the strain, with the atoms' chemical potentials fixed. The relaxation volume is that energy's slope in the pressure, where 1 Å³ is 6.24 meV/GPa. It's the crystal's change of volume at a fixed number of sites. An atom's listed neighbours are only its nearest, and may leave out bonds that are over about a tenth longer. So these volumes and the series leave out the new site that a vacancy's atom may take elsewhere, which its formation volume and enthalpy would include. A charged defect's values depend on where its electrons go, and have the Fermi level tied to the valence band's top unless they name the conduction band. Where a strain splits either edge, dipoles and slopes take its mean, while the series takes the highest valence state and the lowest conduction one. Under biaxial strain the crystal is a film on the named plane with a free face, and under uniaxial stress a bar along the named direction with free sides, both by linear elasticity. The values hold only for the printed form and its copies under the host's symmetry. Any form on an unlike site or along an unlike bond wasn't strained, though it can lie close in energy and have slopes of the other sign.", "notes": ["At the charge +3: In the search this pair lay above its separated parts at every Fermi level, so it isn't bound, and would last only while they can't move.", "In HSE06 the correction for the charge's images gives +3 Å³ of the relaxation volume of the charge +3, which is less sure for that."], "host_crystal": {"space_group": "P2/m", "a_b_c_Å": {"HSE06": [5.751, 3.292, 8.862], "DD-r²SCAN": [5.718, 3.272, 8.774], "r²SCAN": [5.758, 3.296, 8.828]}, "β_in_HSE06_degrees": 103.1, "volume_per_atom_Å3": {"HSE06": 11.67, "DD-r²SCAN": 11.42, "r²SCAN": 11.65}, "bulk_modulus_GPa": {"HSE06": 171, "DD-r²SCAN": 189, "r²SCAN": 176}, "elastic_constants_in_HSE06_GPa": {"C11": 278, "C12": 146, "C13": 133, "C15": 8, "C22": 283, "C23": 132, "C25": -10, "C33": 206, "C35": 2, "C44": 73, "C46": -11, "C55": 71, "C66": 66}, "band_gap_eV": {"HSE06": 3.03, "DD-r²SCAN": 4.2, "r²SCAN": 1.79}, "gap_under_pressure_meV_per_GPa": {"HSE06": 23.1, "DD-r²SCAN": 23.0, "r²SCAN": 19.7}, "dipole_to_add_per_unit_charge_for_the_conduction_band_in_HSE06_eV": [6.1, 8.3, 1.0, 0.0, 0.0, 0.0]}, "states": [{"charge": 3, "net_spin_μB": 0, "structure_in_HSE06": {"point_group_within_0.1_Å": "m", "in_words": "One Si has 4 O at 1.61 to 1.69 Å, and lies 0.42 Å from a site of Ga, which in the perfect crystal has 5 neighbours at a mean 1.95 Å. A site of O, which in the perfect crystal has 4 neighbours at a mean 2.15 Å, is empty, with 1 Si at 2.37 Å and 3 In at 2.45 to 2.49 Å from its middle. The host's other largest moves are O by 0.49 Å, O by 0.35 Å and O by 0.34 Å.", "nearest_atoms_Å": ["Si -0.01 0.00 -1.19", "O -1.54 0.01 -0.68", "O 0.78 1.39 -0.80", "O 0.78 -1.38 -0.79", "O -0.07 0.00 -2.88", "In 1.05 1.77 2.51", "In 1.06 -1.79 2.54", "In -2.10 0.00 2.49"]}, "Bader_charges_and_volumes_in_HSE06": "Si +3.28 e and 3.0 Å³; the perfect host's Ga +1.99 e and 8.0 Å³; the perfect host's In +1.98 e and 11.6 Å³; the perfect host's O -1.33 e and 13.1 Å³; the perfect host's Zn +1.35 e and 9.8 Å³", "elastic_dipole_eV": {"HSE06": [5.0, -4.6, 18.2, 0.0, 0.5, 0.0], "DD-r²SCAN": [5.1, -4.7, 18.6, 0.0, 0.2, 0.0], "r²SCAN": [5.6, -3.2, 18.9, 0.0, -0.4, 0.0]}, "relaxation_volume_Å3": {"HSE06": 9.0, "DD-r²SCAN": 7.9, "r²SCAN": 8.7}, "relaxation_volume_with_the_Fermi_level_at_the_conduction_band_Å3": {"HSE06": 20.1, "DD-r²SCAN": 18.9, "r²SCAN": 18.2}, "slopes_of_the_formation_energy": {"meV_per_%_of_biaxial_strain": {"(0 0 1)": {"HSE06": 230, "DD-r²SCAN": 225, "r²SCAN": 208}}, "meV_per_%_of_strain_under_uniaxial_stress": {"[1 0 0]": {"HSE06": 18, "DD-r²SCAN": 9, "r²SCAN": 10}}}}, {"charge": 1, "net_spin_μB": 0, "structure_in_HSE06": {"point_group_within_0.1_Å": "m", "in_words": "One Si has 4 O at 1.62 to 1.66 Å, and lies 0.37 Å from a site of Ga, which in the perfect crystal has 5 neighbours at a mean 1.95 Å. A site of O, which in the perfect crystal has 4 neighbours at a mean 2.00 Å, is empty, with 1 Ga at 1.64 Å, 2 Zn at 1.72 to 1.73 Å and 1 Si at 2.55 Å from its middle. The host's other largest moves are O by 0.36 Å, Ga by 0.31 Å, O by 0.31 Å and O by 0.31 Å.", "nearest_atoms_Å": ["Si 0.01 0.00 1.27", "O -1.55 0.00 0.79", "O 0.04 0.00 2.91", "Ga -1.58 0.00 -1.76", "O 0.77 1.38 0.76", "O 0.77 -1.38 0.77", "Zn 0.87 -1.41 -1.73", "Zn 0.88 1.42 -1.73"]}, "Bader_charges_and_volumes_in_HSE06": "Si +3.29 e and 2.9 Å³", "elastic_dipole_eV": {"HSE06": [-12.2, -15.6, -2.3, 0.0, 1.1, 0.0], "DD-r²SCAN": [-13.8, -17.1, -2.2, 0.0, 1.1, 0.0], "r²SCAN": [-12.9, -15.9, -2.5, 0.0, 0.9, 0.0]}, "relaxation_volume_Å3": {"HSE06": -7.4, "DD-r²SCAN": -7.6, "r²SCAN": -8.0}, "relaxation_volume_with_the_Fermi_level_at_the_conduction_band_Å3": {"HSE06": -3.7, "DD-r²SCAN": -3.9, "r²SCAN": -4.9}, "slopes_of_the_formation_energy": {"meV_per_%_of_biaxial_strain": {"(0 0 1)": {"HSE06": 247, "DD-r²SCAN": 281, "r²SCAN": 256}}, "meV_per_%_of_strain_under_uniaxial_stress": {"[1 0 0]": {"HSE06": 65, "DD-r²SCAN": 72, "r²SCAN": 66}}}}], "levels": [{"transition": "(+3/+1)", "notes": ["These charges' lowest forms are different centres, on unlike sites, along unlike axes or with their parts exchanged. So this level and its shifts hold only if the defect can move from one to the other."], "above_the_valence_band_eV": {"HSE06": 2.29, "DD-r²SCAN": 2.77, "r²SCAN": 1.21}, "growth_of_its_distance_from_the_valence_band_meV_per_GPa": {"HSE06": -51, "DD-r²SCAN": -48, "r²SCAN": -52}, "growth_of_its_distance_from_the_conduction_band_meV_per_GPa": {"HSE06": 74, "DD-r²SCAN": 71, "r²SCAN": 72}}], "agreement_of_the_methods": "Each of the defect's volumes and slopes has 3 methods. Of the 10 that aren't close to zero, they agree on every sign, and their range is a median 9% of the largest size. They agree on the order of the charges' volumes.", "series_in_HSE06": {"hydrostatic_pressure": {"volume_change_%": [-1.5, 0.0, 1.5], "pressure_GPa": [2.68, 0.0, -2.45], "band_gap_eV": [3.092, 3.032, 2.974], "charge_+3": {"change_in_formation_energy_meV": [142, 0, -157], "the_same_at_the_conduction_band_meV": [320, 0, -333], "mean_distance_from_Si_to_its_4_nearest_O_Å": [1.642, 1.647, 1.651], "mean_distance_from_an_empty_site_of_O_to_its_neighbours_Å": [2.42, 2.446, 2.473]}, "charge_+1": {"change_in_formation_energy_meV": [-126, 0, 109], "the_same_at_the_conduction_band_meV": [-67, 0, 51], "mean_distance_from_Si_to_its_4_nearest_O_Å": [1.641, 1.645, 1.65], "mean_distance_from_an_empty_site_of_O_to_its_neighbours_Å": [1.884, 1.911, 1.94]}, "(+3/+1)_between_different_centres_above_the_valence_band_eV": [2.159, 2.293, 2.426]}, "biaxial_strain_on_(0 0 1)": {"strain_%": [-2.0, -1.0, 0.0, 1.0, 2.0], "stress_GPa": [-5.47, -2.64, 0.0, 2.47, 4.77], "volume_change_per_unit_strain": 0.71, "band_gap_eV": [3.303, 3.166, 3.032, 2.904, 2.783], "rise_of_the_valence_top_beyond_its_mean_slope_meV": [0, 0, 0, -1, -5], "charge_+3": {"change_in_formation_energy_meV": [-583, -257, 0, 202, 362], "the_same_at_the_conduction_band_meV": [229, 144, 0, -183, -386], "mean_distance_from_Si_to_its_4_nearest_O_Å": [1.641, 1.644, 1.647, 1.649, 1.651], "mean_distance_from_an_empty_site_of_O_to_its_neighbours_Å": [2.499, 2.462, 2.446, 2.433, 2.417]}, "charge_+1": {"change_in_formation_energy_meV": [-555, -262, 0, 227, 417], "the_same_at_the_conduction_band_meV": [-285, -128, 0, 99, 168], "mean_distance_from_Si_to_its_4_nearest_O_Å": [1.64, 1.643, 1.645, 1.648, 1.65], "mean_distance_from_an_empty_site_of_O_to_its_neighbours_Å": [1.917, 1.914, 1.911, 1.909, 1.908]}, "(+3/+1)_between_different_centres_above_the_valence_band_eV": [2.306, 2.29, 2.293, 2.305, 2.32]}, "uniaxial_stress_along_[1 0 0]": {"strain_%": [-1.0, 0.0, 1.0], "stress_GPa": [-1.73, 0.0, 1.7], "volume_change_per_unit_strain": 0.24, "band_gap_eV": [3.063, 3.032, 3.002], "charge_+3": {"change_in_formation_energy_meV": [-18, 0, 12], "the_same_at_the_conduction_band_meV": [73, 0, -80], "mean_distance_from_Si_to_its_4_nearest_O_Å": [1.646, 1.647, 1.647], "mean_distance_from_an_empty_site_of_O_to_its_neighbours_Å": [2.45, 2.446, 2.442]}, "charge_+1": {"change_in_formation_energy_meV": [-67, 0, 61], "the_same_at_the_conduction_band_meV": [-37, 0, 31], "mean_distance_from_Si_to_its_4_nearest_O_Å": [1.645, 1.645, 1.646], "mean_distance_from_an_empty_site_of_O_to_its_neighbours_Å": [1.911, 1.911, 1.911]}, "(+3/+1)_between_different_centres_above_the_valence_band_eV": [2.268, 2.293, 2.317]}}, "run_times": ["HSE06 relaxation and search for lower states of the perfect supercell, in the DFT code (168 atoms): 39 s on one H100.", "HSE06 relaxation and search for lower states, in the DFT code, 2 runs (167 atoms): 31 to 33 s each on one H200.", "HSE06 relaxations and searches for lower states under strain of the perfect supercell, in the DFT code, 3 runs (168 atoms): 62 to 110 s each on one H200.", "HSE06 relaxations and searches for lower states under strain, in the DFT code, 2 runs (167 atoms): 190 to 210 s each on one H200.", "DD-r²SCAN relaxation and search for lower states of the perfect supercell, in the DFT code (168 atoms): 48 s on one H200.", "DD-r²SCAN relaxation and search for lower states, in the DFT code, 2 runs (167 atoms): 45 to 54 s each on one H100.", "r²SCAN relaxation and search for lower states of the perfect supercell, in the DFT code (168 atoms): 88 s on 16 vCPUs (AMD EPYC).", "r²SCAN relaxation and search for lower states, in the DFT code, 2 runs (167 atoms): 81 to 127 s each on 16 vCPUs (AMD EPYC)."]}